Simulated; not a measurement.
{"series": "Diffusion of Ta in place of Co, with one Co vacancy, along grain boundaries of CoAl (CsCl type)", "what_changes": "the boundary", "about": "These values are gathered from the members' own records, and the series may have further members that aren't given here. A pair of members is compared in the methods that have both. The methods disagree on it if two put it in opposite orders, each by more than any stated margin, and it's otherwise too close to tell if one is within that margin. Signs are counted likewise. A percentage is null where the mean size is within the margin. Agreement between methods doesn't show that they're right.", "quantities": [{"quantity": "migration barrier in the easiest direction, in eV", "methods_and_checks": ["Each migration barrier counts from the lowest state in its own cell, so a boundary that binds the mover can have a higher one than the crystal and still carry more. A migration barrier leaves out the cost of forming the defect. Antisites weren't sought beside a guest, while one of the host's own defects stands for any small group that was found with that atom less or more. Too few measurements could be compared to pass or fail our migration barriers in conducting compounds. The mean error of r²SCAN was 1.56 eV for 3 loosely measured activation energies of guests in films of TiN (205% of their size, with all of ours too high). Such measurements disagree widely, and a film may have open gaps between its grains."]}, {"quantity": "segregation energy of the lowest state, in eV (negative where it's bound)"}, {"quantity": "migration barrier in the easiest direction less the perfect crystal's, in eV", "methods_and_checks": ["Each migration barrier counts from the lowest state in its own cell, so a boundary that binds the mover can have a higher one than the crystal and still carry more. A migration barrier leaves out the cost of forming the defect. Antisites weren't sought beside a guest, while one of the host's own defects stands for any small group that was found with that atom less or more. Too few measurements could be compared to pass or fail our migration barriers in conducting compounds. The mean error of r²SCAN was 1.56 eV for 3 loosely measured activation energies of guests in films of TiN (205% of their size, with all of ours too high). Such measurements disagree widely, and a film may have open gaps between its grains."]}, {"quantity": "activation energy of that mover's dilute flux in the easiest direction less the perfect crystal's, in eV (with the segregation energy counted)", "methods_and_checks": ["Each migration barrier counts from the lowest state in its own cell, so a boundary that binds the mover can have a higher one than the crystal and still carry more. A migration barrier leaves out the cost of forming the defect. Antisites weren't sought beside a guest, while one of the host's own defects stands for any small group that was found with that atom less or more. Too few measurements could be compared to pass or fail our migration barriers in conducting compounds. The mean error of r²SCAN was 1.56 eV for 3 loosely measured activation energies of guests in films of TiN (205% of their size, with all of ours too high). Such measurements disagree widely, and a film may have open gaps between its grains. "]}]}